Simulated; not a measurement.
{"film": "amorphous In–Ga–Zn oxide (In:Ga:Zn = 3:2:1)", "defect": "an oxygen vacancy", "series": "Oxygen vacancies in amorphous In–Ga–Zn oxide (In:Ga:Zn = 3:2:1), from site to site", "method": "Plane-wave PAW DFT in our DFT code, at the one k-point (¼, ¼, ¼) and at the film's own fixed lattice. r²SCAN found the structures, with the middle of a smooth cutoff at 330 eV in the searches and then at 540 eV. HSE06, DD-PBE0 and HISS are single points at those structures, at 510 eV. DD-PBE0 has 1/ε∞ = 0.267 of exact exchange, by the film's calculated ε∞, and HISS is a double range-separated hybrid. An even number of electrons was relaxed without spin, and then tested for a lower magnetic state in r²SCAN, but in the hybrids only at saddles with a narrow gap. \"HSE06, relaxed\" is no single point, but has each structure converged again in HSE06. At each charge DFT relaxed starting structures about the site, and for a full shell that stayed there a learned potential proposed more. The lowest form at the site was taken, which needn't be the lowest in the cell. Where hops were searched, it then settled, step by step, into any lower minimum that it reaches with its electrons kept, either over less than 0.2 eV or, if that minimum is no hop away, by a way no higher than its lowest hop. Values are for the settled form unless they say otherwise. A vacancy lies at that O site of the perfect film which is left over when all O are matched to those by the least movement, so it can move while trapped electrons stay on some of the same metals. An ionised one often settles at another site, and its main level then includes that move. Annealing, which wasn't done, would let an ionised one find lower sites and the glass close up further about it, and so raise its levels. A hop moves an O or H by over 1.5 Å to another site, or changes what an H is bonded to. It keeps any trapped electrons at every minimum and saddle on its way, and in r²SCAN has a barrier back of at least 0.15 eV. Its barrier is r²SCAN's highest saddle over the start, with no zero-point energy or correction for images. Where it has several, those within 0.1 eV of that one were tested too, and some lower ones, as where its prefactor is large. Its rate adds the waiting time over any of them that lengthens the wait by a quarter or more in some method. An untested one may still be the slowest. A rate is along that one way, and counts no time in any minimum but the start. A hop's end may fall further. A single hop may be undone, so these aren't the activation energies of diffusion. Climbing-image nudged elastic bands (NEBs) ran towards the likeliest neighbouring minima. A saddle was sought at each hump, and any that converged was relaxed down both sides, until saddles, or NEBs with no hump, joined the two ends, or a few rounds had run. The lowest hops found are given, with each sort of end in turn. Rates are from harmonic transition-state theory with quantum modes and no thermal expansion, times Skodje and Truhlar's tunnelling factor for a parabolic barrier. A prefactor is one saddle's rate divided by exp(−barrier/kT), so it includes the zero-point energy, which the barrier leaves out. Every method's rate has r²SCAN's prefactor, in which any other mode within 15 cm⁻¹ of zero counts as 15. The modes are the whole cell's, at the lower cutoff. Structures and charges are r²SCAN's. In, Ga and Zn count as bonded to O within 2.65, 2.35 and 2.5 Å, and to H within 2.45, 2.2 and 2.25. A bond to O is broken or made if it passes that by 0.15 Å on both sides. Coordinates are in Å from the O, the vacant site, the H or the middle of two H.", "film's_making": "The film is modelled by 8 cubic, periodic and stoichiometric cells of 174 atoms, with no surface and no hydrogen of their own. A learned potential cooled each from a melt, at 10 K/ps from 1,900 to 700 K, at no pressure. r²SCAN relaxed the cells to zero pressure, though a cube keeps a shear stress of about 1 GPa, and aged them: it put a vacancy (neutral, and +2) or a proton at each O, or a hydride beside each metal atom, relaxed, undid that and relaxed again, and kept any form that was over 0.04 eV lower with no O–O or metal–metal bond. A wider search can still find lower ones. A sputtered or ALD film isn't made so, and its structure may differ.", "known_errors": "At 34 sites r²SCAN's search was repeated with twice the effort and another seed. Of their 50 lowest barriers, 37 stayed within 0.05 eV. The rest moved by a median of 24%, and three several-fold, mostly as the defect began in another form. At the full cutoff and with opposite finite differences, 12 hops' r²SCAN prefactors moved by 0.08 of a decade (root mean square; 20%), but the harmonic approximation itself wasn't tested. Converged again in cells eight times as large, in r²SCAN at the lower cutoff, 61 barriers moved by 0.10 eV (root mean square; 12% of their mean), and most where the defect rearranges the film widely. Nine more had saddles whose filled level lay over r²SCAN's conduction edge or within 0.3 eV of it, and at least four of those ionised. Even with their electrons kept at the defect, the nine fell by 25% on average (17% in HSE06 at those structures), and two by over 75%. At the same structures, 31 r²SCAN barriers differed in VASP by 0.05 eV (root mean square; 6%). Against the RPA at the same structures, 36 barriers of defects with H were on average 12% lower in r²SCAN, and 7 to 8% in HSE06 and DD-PBE0, while HISS's scattered by 12%. For 24 of bare vacancies, the root mean square difference was 5% in HSE06 and DD-PBE0, 10% in r²SCAN and 14% in HISS. ", "lab_check": "We found no measured barrier or rate that is known to be this defect's, so these values are unchecked. Models of films' anneals and transistors' drift that were built on like calculations have missed their tests against measurements.", "cell": {"atoms": "In36 Ga24 Zn12 O102", "side_Å": 13.03, "film's_density_g/cm³": 6.15}, "site": "cell 4, site 78 (InGa2Zn), an O that was chosen at random, apart from its cell's others", "charges": [{"charge": "+2", "start": {"vacant_O_site_in_the_perfect_film": {"its_metals_(and_how_many_O_each_has)": "Ga at 1.88 Å (5 O), Zn at 1.98 Å (4 O), In at 2.12 Å (6 O), Ga at 2.22 Å (5 O)", "Bader_charge_e": -1.31, "electron's_potential_energy_over_the_mean_at_O_eV": 0.03}}, "search": "11 relaxations at neighbouring places, 26 NEBs and 24 saddles", "hops": [{"hop": "the vacancy moves", "saddles_on_the_way": 2, "film's_change": {"furthest_move": "O by 1.85 Å", "move_over_0.5_Å": "7 O, 1 Zn and 1 In", "bonds_broken": "3 In–O, 1 Ga–O and 2 Zn–O", "bonds_made": "2 Ga–O and 2 Zn–O"}, "saddle": {"its_unstable_mode_moves_most": "O", "moving_O's_metals": "Ga at 1.93 Å (4 O), In at 2.02 Å (5 O), In at 2.24 Å (5 O)", "atoms_within_3.5_Å_of_the_moving_O_xyz": "O 0.00 0.00 0.00; Ga -1.51 0.82 0.87; In -0.16 -1.91 -0.64; In 2.03 0.94 0.03; O -1.59 2.01 -0.54; O -0.53 0.77 2.48; O 1.95 -1.93 -0.70; Ga 0.78 -0.59 2.70; In -1.35 1.12 -2.36; O 2.28 0.23 2.03; O -3.08 -0.10 1.05; O 1.45 2.83 0.83; O 2.49 0.83 -2.02; O -2.16 -2.62 -0.57", "imaginary_wavenumber_cm⁻¹": 72}, "end": {"metals_about_the_emptied_site": "In3Ga"}, "end_over_the_start_eV": {"r²SCAN": -0.06, "HSE06": -0.11, "DD-PBE0": -0.13, "HISS": -0.27, "HSE06, relaxed": -0.07}, "barrier_eV": {"r²SCAN": 0.31, "HSE06": 0.25, "DD-PBE0": 0.24, "HISS": 0.14, "HSE06, relaxed": 0.29}, "barrier's_range_across_methods": {"eV": 0.17, "percent_of_their_mean": 71}, "zero-point_change_eV": 0.03, "other_saddles_that_slow_it": [{"over_r²SCAN's_highest_eV": {"r²SCAN": -0.09, "HSE06": -0.08, "DD-PBE0": -0.07, "HISS": -0.01}, "imaginary_wavenumber_cm⁻¹": 83, "zero-point_change_eV": 0.01, "prefactor_THz": {"100 °C": 1.9, "250 °C": 2.0, "400 °C": 2.0}}], "rates": {"100 °C": {"prefactor_THz": 0.61, "log10_of_the_rate_per_second": {"r²SCAN": 7.6, "HSE06": 8.3, "DD-PBE0": 8.6, "HISS": 9.9, "HSE06, relaxed": 7.9}, "range_in_decades": 2.3}, "250 °C": {"prefactor_THz": 0.71, "log10_of_the_rate_per_second": {"r²SCAN": 8.8, "HSE06": 9.4, "DD-PBE0": 9.5, "HISS": 10.4, "HSE06, relaxed": 9.1}, "range_in_decades": 1.6}, "400 °C": {"prefactor_THz": 0.77, "log10_of_the_rate_per_second": {"r²SCAN": 9.5, "HSE06": 9.9, "DD-PBE0": 10.1, "HISS": 10.7, "HSE06, relaxed": 9.7}, "range_in_decades": 1.2}}, "notes": ["Its rates count the other saddle given too, while the barrier and the prefactor beside them are those of r²SCAN's highest alone. A height over it is from single points at both saddles, as the search left them, with spin tested only at a narrow gap. Relaxed HSE06 takes HSE06's."]}, {"hop": "the vacancy moves", "saddles_on_the_way": 3, "at_the_highest": "a rearrangement on the way", "film's_change": {"furthest_move": "Zn by 1.57 Å", "move_over_0.5_Å": "2 Zn, 7 O, 1 In and 1 Ga", "bonds_broken": "3 In–O, 1 Ga–O and 3 Zn–O", "bonds_made": "1 In–O, 2 Ga–O and 3 Zn–O"}, "saddle": {"its_unstable_mode_moves_most": "O", "moving_O's_metals": "Ga at 1.83 Å (5 O), Ga at 1.83 Å (5 O)", "atoms_within_3.5_Å_of_the_moving_O_xyz": "O 0.00 0.00 0.00; Ga 1.27 -0.81 1.02; Ga -1.53 0.78 -0.63; O -0.86 2.57 0.20; O -0.05 -1.20 2.44; In 1.02 2.29 1.11; O 0.51 -0.22 -2.74; O 2.79 -0.38 -0.09; Zn -1.08 0.56 2.58; O 1.88 0.65 2.17; O -2.86 -0.48 -0.52; In 2.30 0.55 -1.93; In 0.21 -2.15 -2.23; O -1.44 1.65 -2.27; O 1.81 2.42 -0.93; O 1.77 -2.69 0.98", "imaginary_wavenumber_cm⁻¹": 132}, "end": {"metals_about_the_emptied_site": "InGa2Zn"}, "end_over_the_start_eV": {"r²SCAN": -0.22, "HSE06": -0.25, "DD-PBE0": -0.24, "HISS": -0.17}, "barrier_eV": {"r²SCAN": 0.4, "HSE06": 0.32, "DD-PBE0": 0.31, "HISS": 0.26, "HSE06, relaxed": 0.36}, "barrier's_range_across_methods": {"eV": 0.14, "percent_of_their_mean": 43}, "zero-point_change_eV": 0.03, "other_saddles_that_slow_it": [{"over_r²SCAN's_highest_eV": {"r²SCAN": -0.17, "HSE06": -0.09, "DD-PBE0": -0.08, "HISS": 0.0}, "imaginary_wavenumber_cm⁻¹": 81, "zero-point_change_eV": -0.01, "prefactor_THz": {"100 °C": 2.3, "250 °C": 2.3, "400 °C": 2.2}}], "rates": {"100 °C": {"prefactor_THz": 0.46, "log10_of_the_rate_per_second": {"r²SCAN": 6.2, "HSE06": 7.4, "DD-PBE0": 7.5, "HISS": 8.1, "HSE06, relaxed": 6.9}, "range_in_decades": 1.8}, "250 °C": {"prefactor_THz": 0.52, "log10_of_the_rate_per_second": {"r²SCAN": 7.9, "HSE06": 8.6, "DD-PBE0": 8.7, "HISS": 9.1, "HSE06, relaxed": 8.3}, "range_in_decades": 1.3}, "400 °C": {"prefactor_THz": 0.55, "log10_of_the_rate_per_second": {"r²SCAN": 8.7, "HSE06": 9.3, "DD-PBE0": 9.4, "HISS": 9.7, "HSE06, relaxed": 9.1}, "range_in_decades": 1.0}}, "notes": ["At the end, relaxing in HSE06 led to another structure, with a move of 0.5 Å, so that has no value.", "Its rates count the other saddle given too, while the barrier and the prefactor beside them are those of r²SCAN's highest alone. A height over it is from single points at both saddles, as the search left them, with spin tested only at a narrow gap. Relaxed HSE06 takes HSE06's."]}, {"hop": "the vacancy moves", "saddles_on_the_way": 4, "at_the_highest": "a rearrangement on the way", "film's_change": {"furthest_move": "O by 1.95 Å", "move_over_0.5_Å": "8 O, 2 Zn and 1 Ga", "bonds_broken": "2 In–O, 3 Ga–O and 3 Zn–O", "bonds_made": "2 In–O, 2 Ga–O and 3 Zn–O"}, "saddle": {"its_unstable_mode_moves_most": "O", "moving_O's_metals": "Ga at 1.86 Å (4 O), Ga at 1.91 Å (5 O), In at 2.54 Å (6 O)", "atoms_within_3.5_Å_of_the_moving_O_xyz": "O 0.00 0.00 0.00; Ga -0.50 -1.79 0.18; Ga -0.13 1.75 0.76; In -1.03 0.14 -2.31; O 1.38 2.20 -0.34; In 2.35 0.33 -1.24; O -0.85 -1.98 -1.62; O -1.31 1.12 2.17; In 1.79 -0.89 2.09; O 0.99 0.20 -2.80; O 0.99 -2.78 0.76; O -1.64 -2.05 1.55; O 2.99 0.03 0.71; Zn -2.43 -0.47 2.13; O -1.54 2.95 0.25; O -1.16 2.21 -2.44", "imaginary_wavenumber_cm⁻¹": 115}, "end": {"metals_about_the_emptied_site": "In2Ga2"}, "end_over_the_start_eV": {"r²SCAN": 0.37, "HSE06": 0.23, "DD-PBE0": 0.22, "HISS": 0.13, "HSE06, relaxed": 0.28}, "barrier_eV": {"r²SCAN": 0.55, "HSE06": 0.53, "DD-PBE0": 0.53, "HISS": 0.52, "HSE06, relaxed": 0.55}, "barrier's_range_across_methods": {"eV": 0.04, "percent_of_their_mean": 7}, "zero-point_change_eV": 0.0, "other_saddles_that_slow_it": [{"over_r²SCAN's_highest_eV": {"r²SCAN": -0.02, "HSE06": -0.1, "DD-PBE0": -0.1, "HISS": -0.19}, "imaginary_wavenumber_cm⁻¹": 93, "zero-point_change_eV": 0.04, "prefactor_THz": {"100 °C": 0.61, "250 °C": 0.75, "400 °C": 0.83}}, {"over_r²SCAN's_highest_eV": {"r²SCAN": -0.03, "HSE06": -0.14, "DD-PBE0": -0.15, "HISS": -0.24}, "imaginary_wavenumber_cm⁻¹": 63, "zero-point_change_eV": 0.05, "prefactor_THz": {"100 °C": 0.13, "250 °C": 0.16, "400 °C": 0.18}}], "rates": {"100 °C": {"prefactor_THz": 3.9, "log10_of_the_rate_per_second": {"r²SCAN": 3.9, "HSE06": 5.1, "DD-PBE0": 5.3, "HISS": 5.6, "HSE06, relaxed": 4.9}, "range_in_decades": 1.7}, "250 °C": {"prefactor_THz": 4.2, "log10_of_the_rate_per_second": {"r²SCAN": 6.0, "HSE06": 7.0, "DD-PBE0": 7.1, "HISS": 7.6, "HSE06, relaxed": 6.9}, "range_in_decades": 1.6}, "400 °C": {"prefactor_THz": 4.4, "log10_of_the_rate_per_second": {"r²SCAN": 7.2, "HSE06": 8.0, "DD-PBE0": 8.1, "HISS": 8.6, "HSE06, relaxed": 7.9}, "range_in_decades": 1.4}}, "notes": ["Its rates count the other saddles given too, while the barrier and the prefactor beside them are those of r²SCAN's highest alone. A height over it is from single points at both saddles, as the search left them, with spin tested only at a narrow gap. Relaxed HSE06 takes HSE06's."]}]}, {"charge": "0", "start": {"vacant_O_site_in_the_perfect_film": {"its_metals_(and_how_many_O_each_has)": "Ga at 1.88 Å (5 O), Zn at 1.98 Å (4 O), In at 2.12 Å (6 O), Ga at 2.22 Å (5 O)", "Bader_charge_e": -1.31, "electron's_potential_energy_over_the_mean_at_O_eV": 0.03}, "trapped_electrons": {"of_the_highest_filled_level": "Ga with 4 O has 21% (and gains 0.59 e), In with 4 O has 18% (and gains 0.54 e)", "closest_of_those_metals": "Ga–In at 2.58 Å, against 3.35 in the perfect film"}}, "search": "12 relaxations at neighbouring places, 11 NEBs and 15 saddles", "ionising": "It can give electrons to the conduction band. In r²SCAN the lowest such way found has its top 0.22 eV over the start. That is only an upper bound, and has no rate, since the band lies well over its true edge at this k-point.", "hops": "None with a converged saddle and its electrons trapped all the way was found within about 3.5 eV, which doesn't show that there is none."}], "note_on_the_runs": "A run of rough relaxations has up to four, with the time of all and the steps of the longest.", "run_times": ["rough r²SCAN relaxations of a search, in our DFT code, 6 runs (173 atoms): 224 to 420 s each on 8 vCPUs (AMD EPYC).", "rough r²SCAN bands, with their saddles and descents, in our DFT code, 37 runs (173 atoms): 94 to 1,570 s each on 8 vCPUs (AMD EPYC, Intel Xeon).", "r²SCAN saddle search and single point, in our DFT code, 4 runs (173 atoms): 234 to 731 s each on 8 vCPUs (AMD EPYC).", "single points in HSE06, DD-PBE0, HISS, with the search for lower states, in our DFT code, 6 runs (173 atoms): 37 s each on one H200.", "HSE06 saddle search and single point, in our DFT code, 3 runs (173 atoms): 27 to 39 s each on one H200.", "r²SCAN relaxation and single point, in our DFT code, 3 runs (173 atoms): 194 to 275 s each on 8 vCPUs (AMD EPYC).", "HSE06 relaxation and single point, in our DFT code, 3 runs (173 atoms): 20 to 29 s each on one H200.", "the whole cell's rough r²SCAN force constants, by finite differences, in our DFT code, 4 runs (173 atoms): 170 to 184 s each on one H200.", "the whole cell's rough r²SCAN force constants, by finite differences, in our DFT code, 4 runs (173 atoms): 194 to 234 s each on one H100.", "single points in r²SCAN, HSE06, DD-PBE0, HISS, with the search for lower states, in our DFT code, 7 runs (173 atoms): 44 to 69 s each on one H100."]}